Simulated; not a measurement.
{"series": "Adsorption of compounds of Al on Si₀.₅Ge₀.₅(100)-(2×1), with one H on each dimer atom, beyond DFT", "what_changes": "the ligands", "about": "These values are gathered from the members' own records, and the series may have further members that aren't given here. A pair of members is compared in the methods that have both. The methods disagree on it if two put it in opposite orders, each by more than any stated margin, and it's otherwise too close to tell if one is within that margin. Signs are counted likewise. A percentage is null where the mean size is within the margin. Agreement between methods doesn't show that they're right.", "quantities": [{"quantity": "adsorption energy, in eV", "methods_and_checks": ["Plane-wave PAW DFT, with one adsorbate in a periodic slab's cell. A learned potential proposed the poses, r²SCAN+rVV10 relaxed the best, and the other functionals took its lowest structure, which they relaxed again on metals and left as it was elsewhere, so another form may be lower in them. Each value is for the lowest structure found in which the adsorbate stays whole, counted from the clean slab and the free adsorbate, and is negative for binding. A member that reacted in every start, or in effect in its lowest structure, is missing. Reactions weren't searched for and no barrier was calculated, so a member with no remark on a lower product may be only metastable too. Members can also differ in their cell, as each one's coverage shows, and unlike surfaces in their slab's thickness and in how fully they're ended. The methods beyond DFT are single points on r²SCAN+rVV10's structures. The RPA takes the whole slab and PBEsol's orbitals, and rSE adds renormalised single excitations. A CCSD(T)-corrected value is RPA+rSE's on the slab, or failing that r²SCAN+rVV10's, plus CCSD(T)'s difference from it on a capped cluster."], "members": [{"member": "AlCl3", "note": "0.8 per nm²; Al bonded to the surface's H at 1.80 Å; counted from the monomer, though its vapour can be largely dimers; in r²SCAN+rVV10 its class is unchecked against measurements; in RPA+rSE its class is unchecked against measurements", "RPA+rSE": -0.83, "RPA": -0.68, "r²SCAN+rVV10": -0.82, "rev-vdW-DF2": -0.77, "RPBE-D3": -0.78, "HSE06-D3": -0.99, "ωB97M-V": -0.85}, {"member": "AlMe2Cl", "note": "0.8 per nm²; Al partly bonded to the surface's H at 1.90 Å; counted from the monomer, though its vapour can be largely dimers; in r²SCAN+rVV10 its class is unchecked against measurements; in RPA+rSE its class is unchecked against measurements", "RPA+rSE": -0.68, "RPA": -0.52, "r²SCAN+rVV10": -0.65, "rev-vdW-DF2": -0.6, "RPBE-D3": -0.57, "HSE06-D3": -0.79, "ωB97M-V": -0.7}, {"member": "AlMe3", "note": "0.8 per nm²; Al partly bonded to the surface's H at 1.98 Å; counted from the monomer, though its vapour can be largely dimers; the search also met a lower product of a reaction, at -0.95 eV in r²SCAN+rVV10; in r²SCAN+rVV10 its class is unchecked against measurements; in RPA+rSE its class is unchecked against measurements", "RPA+rSE": -0.57, "RPA": -0.42, "r²SCAN+rVV10": -0.55, "rev-vdW-DF2": -0.51, "RPBE-D3": -0.48, "HSE06-D3": -0.68, "ωB97M-V": -0.61}], "agreement": {"margin": 0.05, "all methods": {"on_each_member's_sign": {"agree": 3, "disagree": 0}, "on_each_pair's_order": {"agree": 3, "disagree": 0}}, "RPA against RPA+rSE": {"on_each_member's_sign": {"agree": 3, "disagree": 0}, "on_each_pair's_order": {"agree": 3, "disagree": 0}, "mean_difference": 0.153, "mean_absolute_difference_as_percent_of_the_mean_size": 22.1, "mean_absolute_difference_in_changes_between_members_as_percent_of_their_mean_size": 3.8}, "r²SCAN+rVV10 against RPA+rSE": {"on_each_member's_sign": {"agree": 3, "disagree": 0}, "on_each_pair's_order": {"agree": 3, "disagree": 0}, "mean_difference": 0.02, "mean_absolute_difference_as_percent_of_the_mean_size": 2.9, "mean_absolute_difference_in_changes_between_members_as_percent_of_their_mean_size": 7.7}, "rev-vdW-DF2 against RPA+rSE": {"on_each_member's_sign": {"agree": 3, "disagree": 0}, "on_each_pair's_order": {"agree": 3, "disagree": 0}, "mean_difference": 0.0667, "mean_absolute_difference_as_percent_of_the_mean_size": 9.6, "mean_absolute_difference_in_changes_between_members_as_percent_of_their_mean_size": 7.7}, "RPBE-D3 against RPA+rSE": {"on_each_member's_sign": {"agree": 3, "disagree": 0}, "on_each_pair's_order": {"agree": 3, "disagree": 0}, "mean_difference": 0.0833, "mean_absolute_difference_as_percent_of_the_mean_size": 12.0, "mean_absolute_difference_in_changes_between_members_as_percent_of_their_mean_size": 23.1}, "HSE06-D3 against RPA+rSE": {"on_each_member's_sign": {"agree": 3, "disagree": 0}, "on_each_pair's_order": {"agree": 3, "disagree": 0}, "mean_difference": -0.127, "mean_absolute_difference_as_percent_of_the_mean_size": 18.3, "mean_absolute_difference_in_changes_between_members_as_percent_of_their_mean_size": 19.2}, "ωB97M-V against RPA+rSE": {"on_each_member's_sign": {"agree": 3, "disagree": 0}, "on_each_pair's_order": {"agree": 3, "disagree": 0}, "mean_difference": -0.0267, "mean_absolute_difference_as_percent_of_the_mean_size": 3.8, "mean_absolute_difference_in_changes_between_members_as_percent_of_their_mean_size": 7.7}}}]}